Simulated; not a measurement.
{"formula": "Ti5Sn3B", "space_group": "P6_3/mcm", "property": "orbital make-up of the electronic states", "method": {"name": "r²SCAN, with Löwdin's projections of the states", "program": "our DFT code", "known_error": "In our tests on 61 crystals, our DFT code and VASP agreed within 0.05 eV on a centre and 1 point on a share nine times in ten, but another choice of orbitals often changes a share by 10 to 60% of itself, and typically moves a centre by 0.1 eV, or by 0.3 for an early metal's d and 0.7 for a metal's p."}, "notes": ["Our DFT code projects the states on free atoms' orbitals, made orthogonal by Löwdin's method, and our own script averages over energy, so counts and shares are approximate.", "A shell's centre is the mean energy of the middle 80% of its filled states, over all its element's atoms, and its marks are the means around their 10% and 90% points. Its count includes its share of the bonds, so a formally empty shell has one too.", "Energies are from the Fermi level, and states are counted down to −17 eV. A shell may have gaps between its marks, so its centre is a mean and needn't be a level. Weight in a distant band can pull a mark far out, and the centre too.", "Densities of states are of both spins, and are converged to about 5%, except beside narrow peaks and in dips. Those at the Fermi level are averaged over about 0.1 eV, so beside a steep edge they take in its tail.", "The rest of the states lies in shells that aren't named, such as most elements' outer s, or in no orbital, as between the atoms. Most metals' empty p shells aren't projected on, so their neighbours' counts and shares take in part of that weight.", "These states are calculated without spin–orbit coupling, which would split Sn 5p."], "values": {"filled_shells": {"Ti 3d": {"electrons_per_atom": 3.0, "centre_eV": -1.59, "lower_mark_eV": -4.7, "upper_mark_eV": -0.2}, "Sn 5s": {"electrons_per_atom": 1.4, "centre_eV": -7.95, "lower_mark_eV": -9.6, "upper_mark_eV": -4.6}, "Sn 5p": {"electrons_per_atom": 3.1, "centre_eV": -2.91, "lower_mark_eV": -5.8, "upper_mark_eV": -1.2}, "B 2p": {"electrons_per_atom": 2.5, "centre_eV": -2.65, "lower_mark_eV": -5.5, "upper_mark_eV": -1.2}}, "states_at_the_fermi_level_per_eV_per_atom": 0.73, "mean_states_per_eV_per_atom_in_ranges_from_the_fermi_level": {"−1.5 to 0 eV": 0.7, "−0.3 to 0 eV": 0.81, "0 to 0.3 eV": 0.67, "0 to 1.5 eV": 0.79}, "shares_at_the_fermi_level_percent": {"Ti 3d": 87, "Sn 5p": 5, "B 2p": 2, "the rest": 5}, "states_at_the_fermi_level_per_eV_per_atom_of_its_element": {"Ti 3d": 1.15, "Sn 5s": 0.004, "Sn 5p": 0.12, "B 2p": 0.16}}, "structure": {"cell": {"a": 8.088, "c": 5.425}, "sites": [["Ti", "4d", "1/3", "2/3", 0], ["Ti", "6g", 0.2251, 0, 0.25], ["Sn", "6g", 0.6019, 0, 0.25], ["B", "2b", 0, 0, 0]], "relaxed_in": "r²SCAN", "starting_structure": "a guess, made by putting other elements into another crystal's structure, and relaxing or resizing it with learned potentials"}, "ground_state": {"method": "r²SCAN", "program": "our DFT code", "energy_above_hull_meV_per_atom": 0, "magnetic_order": "none"}, "notes_on_the_results": {"notes": ["Within 1.5 eV of the Fermi level the density of states, per eV and atom and averaged over about 0.1 eV, is highest (1.36) at +1.30 eV. Within 1.5 eV of the Fermi level it is lowest (0.34) at +0.60 eV."]}, "run_times": {"this_property": ["Our DFT code, r²SCAN single point with density of states (18 atoms, 175 k-points, 1,200-point k-mesh for the density of states): 32 s on 16 vCPUs (AMD EPYC)."]}}